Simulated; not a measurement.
{"what": "One Ar atom of 35 eV hits a rearranged form of amorphous Si₃N₄ with NH₂ and NH, along the normal, as an ion from a plasma would", "aimed_at": "point 1 of an evenly scattered sequence", "series": "Other records change one of the energy, the projectile, the angle, the aim and the surface.", "method": "Born–Oppenheimer dynamics on r²SCAN forces from plane-wave PAW DFT in VASP, at a cutoff of 400 eV, with the PAW files Si_GW, N_GW_new, H_GW and Ar_GW, the Γ point, Gaussian smearing of 0.08 eV and no dipole correction. Our script moved the atoms by velocity Verlet, with a varying time step. The slab was relaxed in r²SCAN, to forces of 0.04 eV/Å, and starts at rest, with no thermal or zero-point motion. The Ar arrives as a neutral atom with 35 eV far from the surface, and stands for an ion that has been neutralised on its way in. The atoms at the slab's back are on weak springs, with friction and a mass of at least 16 daltons, so that they take up the shock as a deep solid would. Atoms over 6.1 Å to the side of the first contact have a weaker friction, which takes up what would have spread sideways, unless the projectile has touched them or they're off their sites. Spin-polarised states are tried as atoms come loose. They're also tried every 70 steps while a bond is broken. If a trial's state is lower, and the atom or group that gains the moment is loose, that gets the difference back as motion, having been pulled back by too high a state. Otherwise the difference is lost. Whatever comes clear of the slab is taken out of the cell, and its energy is corrected for the rest of its way by calculating it and the slab apart. The run ends 60 fs after the last atom had 1 eV or was on its way out, or at a limit of time or steps. It goes on for up to 510 fs after the hardest collision while a halogen, or a projectile heavier than He, is driven in and most of the energy is potential, since it may then rebound. If a bond has changed, an atom other than H is over 2 Å from its place, or the slab has gained or lost an atom, it's then relaxed with its back held, which is a sudden quench.", "surface": "The slab was cut from a glass that learned NEP potentials quenched from the melt, and that r²SCAN+rVV10 relaxed to zero stress. Its lower part is held, and the cut bonds there are capped with H. The learned PET-MAD-S 1.6 annealed both the glass and the slab's top, and r²SCAN+rVV10 then chose among several forms. This is one patch of 1.2 nm² of one glass, whose sites differ from each other and from other patches'. Its top has tetrahedra that share an edge, which may be unusually reactive. All that, and any count in its name, describes the surface as it was first made. A further search with nothing added, on learned potentials and then in DFT, found a rearranged form, which is the start here. Its energy against the first, in eV a cell, is -0.89 in r²SCAN+rVV10, -1.07 in RPBE and -0.80 in rev-vdW-DF2. Back bonds broken: 3 Si–N. New ones: 2 Si–N. It has 2 more NH and 1 fewer NH₂. Pairs of tetrahedra that share an edge, which may be unusually reactive: 6, against 5 at first. A real surface needn't have this form. For this impact it was repeated sideways, to 2 times the area. The cell is Si₆₂N₉₂H₅₆, over 233 Å², and 10.2 Å thick. Here only 54 atoms count as its back, and the rest are free.", "known_errors": "This is one trajectory, and no yield or mean. The first collision changes smoothly with the aim and the energy, but what leaves and what damage stays can change wholly with a shift of a few tenths of an Å, as a real surface's vibrations would bring. The surface is undamaged, where one under a plasma is soon disordered. The electrons stay in their ground state, so an ion's neutralisation energy and any heating of the electrons are left out. Along the part of its path that lies no more than 1 Å outside the slab, Lindhard and Scharff's formula puts the projectile's loss to them at 3.4 eV (10% of its energy), which is only a rough guide for so slow an atom, and ignores the slab's gap, which should lessen it. The usual cells' sizes and frictions were tested with the learned potential NEP89 and a ZBL repulsion, on 780 impacts of Ar at 25 to 75 eV on 13 surfaces, against cells of about 800 to 1,500 atoms, which for the amorphous ones were wider but no deeper. The projectile's fate was the same in 97%, and the energy that it kept differed by a mean 0.4% of the impact's. Where either cell lost an atom off its top, both lost as many in about 70%. The counts of broken bonds differed by 28% of their mean. This sort of impact hasn't been checked against measurements.", "depths": "Depths count down from the host's top, which is the highest atom of its own elements in the slab at rest, outside any loose molecule, and are negative above that. Bonds are judged by distance.", "first_atoms_near_the_line_of_flight_in_r²SCAN": [{"atom": "N", "depth_Å": 4.2, "off_the_line_by_Å": 1.12, "bonded_to": "3 Si", "its_shortest_bond_Å": 1.69, "Bader_charge_e": -2.3}, {"atom": "Si", "depth_Å": 5.21, "off_the_line_by_Å": 0.41, "bonded_to": "4 N", "its_shortest_bond_Å": 1.74, "Bader_charge_e": 3.04}, {"atom": "N", "depth_Å": 4.34, "off_the_line_by_Å": 1.95, "bonded_to": "3 Si", "its_shortest_bond_Å": 1.72, "Bader_charge_e": -2.29}, {"atom": "N", "depth_Å": 5.55, "off_the_line_by_Å": 1.71, "bonded_to": "3 Si", "its_shortest_bond_Å": 1.75, "Bader_charge_e": -2.29}], "outcome_in_r²SCAN": "The Ar is reflected, and keeps 3.06 eV (8.7% of its energy). Nothing else leaves within 326 fs. No bond is left broken or new.", "the_trajectory_in_r²SCAN": {"fs": 326, "steps": 230, "the_projectile's_greatest_depth_Å": 4.33, "its_closest_approaches_Å": {"H": 1.81, "N": 1.75, "Si": 1.62}, "what_came_clear": [{"what": "Ar", "through": "the top", "clear_after_fs": 266, "kinetic_energy_far_away_eV": 3.06, "degrees_from_the_normal": 12, "turned_by_degrees": 168, "cost_of_the_rest_of_its_way_when_taken_out_eV": 0.02}], "greatest_kinetic_energy_of_one_of_the_slab's_atoms_eV": {"Si": {"in_the_trajectory": 3.89, "from_a_head-on_collision_of_two_free_atoms": 33.94}, "N": {"in_the_trajectory": 6.99, "from_a_head-on_collision_of_two_free_atoms": 26.91}, "H": {"in_the_trajectory": 0.44, "from_a_head-on_collision_of_two_free_atoms": 3.36, "note": "This leaves out the H atoms at the slab's back, which were given a mass of 16 daltons."}}, "where_the_energy_is_at_the_end_eV": {"the_motion_of_all_that_left": 3.06, "the_motion_of_all_that_stayed": 6.48, "potential_energy": 6.98, "taken_up_by_friction": 19.17, "lost_by_the_total's_error": -0.67}, "some_steps": {"columns": ["fs", "the projectile's depth, Å", "its kinetic energy, eV", "its nearest atom, Å", "the slab's kinetic energy, eV", "the potential energy, eV"], "rows": [[1.0, -1.05, 35.01, "H 2.98", 0.0, -0.01], [6.0, -0.4, 34.95, "H 2.57", 0.0, 0.06], [11.0, 0.25, 34.75, "H 2.29", 0.01, 0.27], [16.0, 0.9, 34.41, "H 2.22", 0.04, 0.59], [21.1, 1.55, 34.03, "H 2.37", 0.09, 0.95], [26.2, 2.19, 32.69, "N 2.31", 0.13, 2.24], [31.5, 2.84, 27.41, "N 1.85", 0.85, 6.83], [37.6, 3.46, 18.22, "N 1.81", 5.66, 11.19], [43.1, 3.89, 11.37, "Si 1.63", 9.2, 14.51], [71.3, 4.29, 4.12, "N 2.37", 10.14, 19.71], [126.8, 3.35, 1.67, "H 1.93", 12.46, 15.03], [190.9, 1.6, 2.76, "H 2.18", 8.94, 12.17], [256.9, -0.86, 3.07, "H 3.09", 9.46, 7.97], [297.4, null, null, null, 7.3, 7.58]]}}, "the_hardest_collision": {"about": "The step with the greatest force on the projectile, before anything had left. Its potential energy counts from the slab at rest and the projectile far away, and is a single point in each method on r²SCAN's structures.", "fs": 43.1, "depth_Å": 3.89, "nearest_atom": "Si", "distance_Å": 1.63, "r²SCAN_force_eV_per_Å": 27.4, "the_projectile's_kinetic_energy_eV": 11.37, "potential_energy_eV": {"r²SCAN": 14.5, "r²SCAN+rVV10": 14.26, "PBEsol": 13.59, "RPBE": 15.21}, "the_methods'_spread": "1.62 eV, which is 5% of the impact's energy"}, "starting_structure": {"about": "36 atoms at and beneath the first contact, relaxed in r²SCAN. All places are in Cartesian Å, with x and y from the aim, and z from the host's top. The line of flight crosses x = y = 0 at z = 2.73.", "cell": [[-10.136, 10.854, 0.0], [-11.321, -10.854, 0.0], [0.0, 0.0, 24.2]], "r²SCAN_gap_on_these_k-points_eV": 4.22, "atoms": ["H 2.81 3.44 0.73", "H -4.10 -1.17 -0.88", "H 0.13 2.11 -1.05", "H 3.26 -2.44 -1.13", "H 2.00 -3.48 -1.36", "N 1.08 2.17 -1.40", "N -4.95 -1.18 -1.43", "Si 2.14 3.57 -1.51", "N 2.59 -2.79 -1.81", "H 0.64 -5.15 -2.11", "H 2.24 -0.89 -2.41", "H -0.08 3.54 -2.60", "N 3.00 2.65 -2.66", "N -1.04 3.28 -2.77", "Si 1.78 1.47 -2.84", "N 2.47 -0.06 -2.98", "H -0.92 -2.07 -3.08", "Si 3.33 -3.29 -3.30", "N -3.11 1.97 -3.31", "N 4.36 -1.90 -3.72", "Si -2.58 -3.54 -3.79", "Si -1.45 1.96 -3.83", "N -1.50 -2.26 -3.88", "Si 3.82 -0.27 -4.04", "N -3.81 -0.68 -4.13", "N -1.09 0.29 -4.20", "N 1.95 -3.86 -4.32", "N 0.97 1.69 -4.34", "Si -4.18 1.04 -4.34", "Si -2.19 -0.91 -4.63", "Si 0.33 0.25 -5.21", "Si 0.52 3.04 -5.36", "N -1.15 2.70 -5.42", "N 1.17 -1.24 -5.55", "Si 1.42 -2.96 -5.74", "N 0.00 0.63 -6.90"]}, "run_times": ["r²SCAN relaxation in VASP (210 atoms): 3,428 s on 32 vCPUs (Intel Xeon).", "single points of a free atom or molecule in VASP, in several spin states (r²SCAN) (1 atoms): 32 s on 16 vCPUs (AMD EPYC).", "a leg of a r²SCAN trajectory in VASP, 5 runs (211 atoms): 5,152 to 8,069 s each on 32 vCPUs (AMD EPYC).", "single points in VASP (r²SCAN, r²SCAN+rVV10, PBEsol, RPBE), 2 runs (210 to 211 atoms): 425 to 471 s each on 32 vCPUs (Intel Xeon).", "single points of a free atom or molecule in VASP, in several spin states (r²SCAN, r²SCAN+rVV10, PBEsol, RPBE) (1 atoms): 54 s on 16 vCPUs (AMD EPYC).", "r²SCAN single point in VASP, with Bader's charges by critic2 (210 atoms): 296 s on 32 vCPUs (AMD EPYC)."]}